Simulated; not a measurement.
{"material": "Cmc2₁ Ge₂ON₂(110) on Cmcm Ta₃N₅(110)", "family": "junctions of semiconductors and insulators", "design": {"substrate": "Ta3N5", "film": "Ge2ON2", "fit": 1}, "method": "One abrupt interface between two stoichiometric slabs in vacuum, at 0 K, with the film strained to the substrate. Indices are on the axes of each space group's standard setting. Each crystal was relaxed beforehand in r²SCAN+rVV10 in VASP. The learned potential PET-MAD ranked its faces and endings, and with D3 chose the arrangement, and but for magnetic metals and some other magnets set the film's thinning and inner displacements and each slab's far face, which DFT holds as they are. r²SCAN+rVV10 in our DFT code (PAW, 480 eV, dipole correction) relaxed up to 6 Å on each side of the interface, and the same atoms of each slab alone, for up to three pairs of endings. The values are those of the pair with the highest work of separation less the cost of its two cuts, which is the potential's less what the bare slabs gain in DFT. Band edges are those of the unstrained bulk crystals in HSE06, plus any spin–orbit shift from r²SCAN in VASP, lined up by the atoms' potentials in each slab's middle, and followed to the interface along any field there.", "check_against_measurements": {"summary": "The valence offsets were compared with published measurements on 103 pairs, whatever face was measured, and the conduction offsets on 40, many of them derived from measured gaps. They were 0.91 and 0.93 eV off (root mean square). Half of the valence offsets were within 0.38 eV, but 19 missed by over 1 eV, and the worst by 3.9 eV. Sorted afterwards, those with a face that is said to be made neutral by a partly filled plane, or with a warning of a field, did no better than predicting no change, and those with a gap of over 6 eV were about 1.2 eV off. The work and the dipole are unchecked. About a fifth of the library was added after this comparison: most of its magnets, ordered alloys and semimetals, every crystal of over 24 atoms, and those with Pr, Nd or a noble gas.", "properties": {"valence offset": {"bar": "missed, with a mean error in a change of 0.92 eV, against a bar of 0.35 and 1.76 for predicting no change", "least_change_taken_as_resolved": "0.95 eV"}, "conduction offset": {"bar": "missed, with a mean error in a change of 0.70 eV, against a bar of 0.35 and 1.42 for predicting no change", "least_change_taken_as_resolved": "0.95 eV"}}}, "known_limit": "Our DFT code often warns that a k-mesh, which is shifted off Γ, lacks the crystal's symmetry. For 107 bulk crystals with that warning, the HSE06 gaps were within 0.1 eV of VASP's. Its effect on the slabs is untested.", "warnings": ["Nothing tests how far the two crystals would react in time, or whether this interface could be grown. Other faces, endings or oxygen contents can give very different values."], "substrate": {"formula": "Ta3N5", "space_group": "Cmcm", "lattice_lengths_A": [3.874, 10.24, 10.272], "face": "(110)", "cells_in_the_ending": 1, "outer_planes_before_relaxing": "N₃, Ta₃ at 0.6 Å, N₂ at 0.9 Å, N₂ at 1.3 Å", "on_the_relaxed_bare_face": "each element's outermost atom lies at a depth of 0.0 Å for N and 0.5 Å for Ta", "hse06_gap_eV": 2.24, "r2scan_rvv10_gap_without_spin_orbit_coupling_eV": 1.58, "spin_orbit_coupling_included": true, "bare_ionisation_energy_eV": 6.24, "bare_electron_affinity_eV": 4.01}, "film": {"formula": "Ge2ON2", "space_group": "Cmc2_1", "lattice_lengths_A": [9.301, 5.747, 5.109], "face": "(110)", "cells_in_the_ending": 1, "outer_planes_before_relaxing": "GeN, O at 0.4 Å, GeN at 1.4 Å, GeN at 1.9 Å", "on_the_relaxed_bare_face": "each element's outermost atom lies at a depth of 0.0 Å for N, 0.4 Å for Ge and 0.4 Å for O", "note": "The lattice lengths are the unstrained crystal's, and the bare levels the strained film's.", "hse06_gap_eV": 4.46, "r2scan_rvv10_gap_without_spin_orbit_coupling_eV": 3.38, "spin_orbit_coupling_included": true, "bare_ionisation_energy_eV": 7.95, "bare_electron_affinity_eV": 3.49}, "fit": "2 cells of Ge₂ON₂(110) on 1 of Ta₃N₅(110), with [1-10] along [1-10], in 56.2 Å² and 192 atoms; the film is strained by +0.5% and +0.1% in the plane and +0.0% along its normal", "values": {"valence_offset_eV": -1.11, "conduction_offset_eV": 1.12, "work_of_separation_J_per_m2": 1.8, "shortest_distance_across_A": 1.82, "interface_dipole_eV": 0.6, "alignment": "straddling (type I), with the lower conduction edge in Ta₃N₅ and the higher valence edge in Ta₃N₅"}, "standard_errors": {}, "definitions": {"valence_offset_eV": "The film's valence edge less the substrate's.", "conduction_offset_eV": "The film's conduction edge less the substrate's.", "work_of_separation_J_per_m2": "The energy to part the interface into two relaxed slabs, with the film still strained.", "shortest_distance_across_A": "The shortest distance between an atom of the substrate and one of the film.", "interface_dipole_eV": "How far joining raises the film's levels against the substrate's, from where a common vacuum level puts them."}, "search": ["the learned potential PET-MAD, with D3's dispersion, relaxed 32 placings, and has a work of separation of 1.76 J/m² for this one", "Ta₃N₅ ends, before relaxing and in one cell of its face, in N₃, Ta₃ at 0.6 Å, N₂ at 0.9 Å, N₂ at 1.3 Å", "Ge₂ON₂ ends, before relaxing and in one cell of its face, in GeN, O at 0.4 Å, GeN at 1.4 Å, GeN at 1.9 Å"], "other_endings": [], "bonding": "shortest distance across 1.82 Å (Ge–N, the film's atom first); contacts within 1.17 times their covalent radii and 0.7 Å of both atoms' shortest: Ge–N 3.6 per nm² at 1.82–1.85 Å, N–Ta 3.6 per nm² at 2.11–2.16 Å", "structure": {"cell_A": [[5.474, 0.0, 0.0], [0.0, 10.272, 0.0], [0.0, 0.0, 57.6]], "symbols": "N N N Ta Ta Ta N N N N Ta Ta Ta N N N N N N Ta Ta Ta N N N N Ta Ta Ta N N N N N N Ta Ta Ta N N N N Ta Ta Ta N N N N N N Ta Ta Ta N N N N Ta Ta Ta N N N N N N Ta Ta Ta N N N N Ta Ta Ta N N N N N N Ta Ta Ta N N N N Ta Ta Ta N N N N N N Ta Ta Ta N N N N Ta Ta Ta N N N N Ge O N Ge Ge N O Ge N N Ge O N Ge Ge N O Ge N N Ge O N Ge Ge N O Ge N N Ge O N Ge Ge N O Ge N N Ge O N Ge Ge N O Ge N N Ge O N Ge Ge N O Ge N N Ge O N Ge Ge N O Ge N N Ge O N Ge Ge N O Ge N", "substrate_atoms": 112, "positions_from_the_learned_potential_A": [[0.02, 9.51, 7.04], [0.02, 5.9, 7.04], [0.72, 2.57, 7.34], [0.86, 7.7, 7.57], [1.36, 4.5, 7.76], [1.37, 0.64, 7.76], [2.43, 9.01, 7.87], [2.42, 6.4, 7.88], [3.3, 1.21, 8.24], [3.3, 3.93, 8.23], [4.07, 5.76, 8.51], [4.07, 9.65, 8.52], [4.64, 2.57, 8.79], [5.16, 7.7, 9.06], [0.37, 0.75, 9.32], [0.37, 4.38, 9.32], [3.91, 9.51, 10.63], [3.91, 5.9, 10.63], [4.57, 2.57, 10.89], [4.96, 7.7, 11.09], [0.09, 4.53, 11.32], [0.09, 0.61, 11.32], [0.92, 9.05, 11.67], [0.92, 6.36, 11.67], [1.83, 1.22, 11.94], [1.83, 3.91, 11.94], [2.66, 5.75, 12.25], [2.66, 9.66, 12.25], [3.27, 2.57, 12.48], [3.65, 7.7, 12.63], [4.33, 0.76, 12.88], [4.33, 4.38, 12.88], [2.53, 9.52, 14.27], [2.53, 5.89, 14.27], [3.21, 2.57, 14.53], [3.6, 7.7, 14.68], [4.2, 4.52, 14.91], [4.2, 0.62, 14.91], [5.03, 9.05, 15.22], [5.03, 6.36, 15.22], [0.46, 1.22, 15.56], [0.46, 3.91, 15.56], [1.29, 5.75, 15.87], [1.29, 9.66, 15.87], [1.89, 2.57, 16.1], [2.28, 7.7, 16.25], [2.96, 0.76, 16.51], [2.96, 4.38, 16.51], [1.16, 9.52, 17.9], [1.16, 5.89, 17.9], [1.84, 2.57, 18.15], [2.23, 7.7, 18.3], [2.83, 4.52, 18.53], [2.83, 0.62, 18.53], [3.66, 9.05, 18.84], [3.66, 6.36, 18.84], [4.56, 1.22, 19.18], [4.56, 3.91, 19.18], [5.39, 5.75, 19.5], [5.39, 9.66, 19.5], [0.52, 2.57, 19.73], [0.91, 7.7, 19.87], [1.59, 0.76, 20.13], [1.59, 4.38, 20.13], [5.26, 9.52, 21.52], [5.26, 5.89, 21.52], [0.47, 2.57, 21.78], [0.86, 7.7, 21.92], [1.46, 4.52, 22.15], [1.46, 0.62, 22.15], [2.29, 9.05, 22.47], [2.29, 6.36, 22.47], [3.19, 1.22, 22.81], [3.19, 3.91, 22.81], [4.02, 5.75, 23.12], [4.02, 9.66, 23.12], [4.63, 2.57, 23.35], [5.01, 7.7, 23.5], [0.22, 0.76, 23.75], [0.22, 4.38, 23.75], [3.89, 9.52, 25.14], [3.89, 5.89, 25.14], [4.58, 2.57, 25.4], [4.96, 7.7, 25.55], [0.09, 4.52, 25.78], [0.09, 0.62, 25.78], [0.91, 9.05, 26.14], [0.93, 6.35, 26.0], [1.83, 1.22, 26.4], [1.82, 3.9, 26.37], [2.64, 5.7, 26.62], [2.65, 9.66, 26.79], [3.28, 2.53, 27.02], [3.63, 7.74, 27.1], [4.35, 0.79, 27.46], [4.34, 4.32, 27.38], [2.44, 9.59, 28.82], [2.44, 5.82, 28.56], [3.08, 2.6, 29.11], [3.53, 7.73, 29.14], [4.18, 4.5, 29.41], [4.22, 0.63, 29.56], [4.92, 9.06, 29.93], [4.92, 6.36, 29.54], [0.39, 1.25, 30.27], [0.32, 3.91, 30.21], [1.3, 5.83, 30.02], [1.35, 9.53, 30.5], [1.85, 2.64, 30.71], [1.98, 7.59, 30.41], [2.8, 0.78, 31.13], [2.79, 4.7, 30.9], [1.22, 5.85, 50.56], [0.89, 7.48, 50.13], [4.79, 8.2, 50.13], [2.11, 8.49, 49.31], [1.92, 5.15, 49.07], [3.68, 7.7, 48.82], [3.55, 5.9, 48.56], [0.87, 5.47, 47.66], [4.66, 5.13, 47.32], [4.31, 8.46, 47.3], [4.33, 5.9, 45.69], [3.99, 7.69, 45.67], [2.32, 8.1, 45.27], [5.1, 8.46, 44.43], [4.93, 5.12, 44.15], [1.23, 7.69, 43.96], [1.05, 5.9, 43.68], [3.81, 5.54, 42.86], [2.16, 5.13, 42.44], [1.84, 8.46, 42.41], [1.88, 5.9, 40.8], [1.54, 7.69, 40.78], [5.35, 8.1, 40.39], [2.66, 8.46, 39.54], [2.48, 5.12, 39.26], [4.25, 7.69, 39.07], [4.08, 5.9, 38.79], [1.36, 5.54, 37.97], [5.19, 5.13, 37.55], [4.78, 8.48, 37.49], [4.96, 5.9, 35.9], [4.6, 7.68, 35.83], [3.06, 8.05, 35.09], [0.34, 8.45, 34.73], [0.09, 5.14, 34.35], [1.81, 7.75, 33.88], [1.59, 5.93, 33.58], [4.39, 5.48, 33.1], [2.82, 4.85, 32.71], [1.98, 8.93, 32.49], [1.22, 0.72, 50.56], [0.89, 2.34, 50.13], [4.79, 3.07, 50.13], [2.11, 3.35, 49.31], [1.92, 0.02, 49.07], [3.68, 2.56, 48.82], [3.55, 0.76, 48.56], [0.87, 0.34, 47.66], [4.66, 10.26, 47.32], [4.31, 3.33, 47.3], [4.33, 0.76, 45.69], [3.99, 2.55, 45.67], [2.32, 2.96, 45.27], [5.1, 3.33, 44.43], [4.93, 10.26, 44.15], [1.23, 2.56, 43.96], [1.05, 0.76, 43.68], [3.81, 0.4, 42.86], [2.16, 10.26, 42.44], [1.84, 3.33, 42.41], [1.88, 0.76, 40.8], [1.54, 2.55, 40.78], [5.35, 2.96, 40.39], [2.66, 3.33, 39.54], [2.48, 10.26, 39.26], [4.25, 2.56, 39.07], [4.08, 0.76, 38.79], [1.36, 0.4, 37.97], [5.19, 10.26, 37.55], [4.91, 3.33, 37.56], [4.9, 0.78, 35.93], [4.59, 2.58, 35.93], [2.96, 3.14, 35.57], [0.23, 3.36, 34.72], [0.21, 10.24, 34.48], [1.82, 2.56, 34.36], [1.83, 0.78, 34.23], [4.63, 0.34, 33.13], [2.91, 0.16, 32.87], [2.3, 3.11, 32.73]], "relaxed_positions_A": [[0.02, 9.51, 7.04], [0.02, 5.9, 7.04], [0.72, 2.57, 7.34], [0.86, 7.7, 7.57], [1.36, 4.5, 7.76], [1.37, 0.64, 7.76], [2.43, 9.01, 7.87], [2.42, 6.4, 7.88], [3.3, 1.21, 8.24], [3.3, 3.93, 8.23], [4.07, 5.76, 8.51], [4.07, 9.65, 8.52], [4.64, 2.57, 8.79], [5.16, 7.7, 9.06], [0.37, 0.75, 9.32], [0.37, 4.38, 9.32], [3.91, 9.51, 10.63], [3.91, 5.9, 10.63], [4.57, 2.57, 10.89], [4.96, 7.7, 11.09], [0.09, 4.53, 11.32], [0.09, 0.61, 11.32], [0.92, 9.05, 11.67], [0.92, 6.36, 11.67], [1.83, 1.22, 11.94], [1.83, 3.91, 11.94], [2.66, 5.75, 12.25], [2.66, 9.66, 12.25], [3.27, 2.57, 12.48], [3.65, 7.7, 12.63], [4.33, 0.76, 12.88], [4.33, 4.38, 12.88], [2.53, 9.52, 14.27], [2.53, 5.89, 14.27], [3.21, 2.57, 14.53], [3.6, 7.7, 14.68], [4.2, 4.52, 14.91], [4.2, 0.62, 14.91], [5.03, 9.05, 15.22], [5.03, 6.36, 15.22], [0.46, 1.22, 15.56], [0.46, 3.91, 15.56], [1.29, 5.75, 15.87], [1.29, 9.66, 15.87], [1.89, 2.57, 16.1], [2.28, 7.7, 16.25], [2.96, 0.76, 16.51], [2.96, 4.38, 16.51], [1.16, 9.52, 17.9], [1.16, 5.89, 17.9], [1.84, 2.57, 18.15], [2.23, 7.7, 18.3], [2.83, 4.52, 18.53], [2.83, 0.62, 18.53], [3.66, 9.05, 18.84], [3.66, 6.36, 18.84], [4.56, 1.22, 19.18], [4.56, 3.91, 19.18], [5.39, 5.75, 19.5], [5.39, 9.66, 19.5], [0.52, 2.57, 19.73], [0.91, 7.7, 19.87], [1.59, 0.76, 20.13], [1.59, 4.38, 20.13], [5.26, 9.52, 21.52], [5.26, 5.89, 21.52], [0.47, 2.57, 21.78], [0.86, 7.7, 21.92], [1.46, 4.52, 22.15], [1.46, 0.62, 22.15], [2.29, 9.05, 22.47], [2.29, 6.36, 22.47], [3.19, 1.22, 22.81], [3.19, 3.91, 22.81], [4.02, 5.75, 23.12], [4.02, 9.66, 23.12], [4.63, 2.57, 23.35], [5.01, 7.7, 23.5], [0.22, 0.76, 23.75], [0.22, 4.38, 23.75], [3.89, 9.52, 25.14], [3.89, 5.89, 25.14], [4.58, 2.57, 25.4], [4.96, 7.7, 25.55], [0.09, 4.52, 25.78], [0.09, 0.62, 25.78], [0.92, 9.05, 26.13], [0.92, 6.36, 26.03], [1.83, 1.23, 26.42], [1.83, 3.89, 26.37], [2.63, 5.69, 26.63], [2.65, 9.67, 26.79], [3.28, 2.53, 27.02], [3.62, 7.74, 27.1], [4.35, 0.78, 27.46], [4.33, 4.33, 27.38], [2.46, 9.58, 28.82], [2.47, 5.83, 28.57], [3.1, 2.6, 29.11], [3.56, 7.71, 29.12], [4.2, 4.5, 29.41], [4.24, 0.61, 29.55], [4.95, 9.06, 29.9], [4.95, 6.35, 29.55], [0.44, 1.24, 30.23], [0.36, 3.9, 30.18], [1.33, 5.83, 30.03], [1.37, 9.5, 30.5], [1.88, 2.62, 30.7], [2.06, 7.58, 30.42], [2.83, 0.77, 31.13], [2.83, 4.69, 30.89], [1.2, 5.84, 50.57], [0.87, 7.46, 50.13], [4.77, 8.19, 50.13], [2.08, 8.47, 49.31], [1.9, 5.14, 49.07], [3.65, 7.68, 48.83], [3.52, 5.89, 48.57], [0.85, 5.46, 47.66], [4.63, 5.11, 47.32], [4.29, 8.45, 47.3], [4.3, 5.88, 45.7], [3.97, 7.68, 45.67], [2.3, 8.09, 45.28], [5.08, 8.45, 44.44], [4.91, 5.11, 44.15], [1.2, 7.68, 43.96], [1.03, 5.88, 43.68], [3.79, 5.52, 42.86], [2.14, 5.11, 42.44], [1.82, 8.45, 42.42], [1.85, 5.88, 40.81], [1.52, 7.68, 40.78], [5.32, 8.09, 40.39], [2.63, 8.45, 39.55], [2.46, 5.11, 39.27], [4.23, 7.68, 39.08], [4.05, 5.88, 38.79], [1.34, 5.52, 37.97], [5.16, 5.11, 37.56], [4.76, 8.46, 37.5], [4.95, 5.88, 35.91], [4.59, 7.67, 35.84], [3.05, 8.06, 35.09], [0.33, 8.43, 34.73], [0.1, 5.13, 34.36], [1.8, 7.74, 33.88], [1.59, 5.92, 33.58], [4.4, 5.48, 33.1], [2.83, 4.83, 32.71], [1.96, 8.93, 32.49], [1.2, 0.7, 50.57], [0.87, 2.33, 50.13], [4.77, 3.05, 50.13], [2.08, 3.34, 49.31], [1.9, 0.0, 49.07], [3.65, 2.55, 48.83], [3.52, 0.75, 48.57], [0.85, 0.32, 47.66], [4.63, 10.25, 47.32], [4.29, 3.31, 47.3], [4.3, 0.75, 45.7], [3.97, 2.54, 45.67], [2.3, 2.95, 45.28], [5.08, 3.31, 44.44], [4.91, 10.24, 44.15], [1.2, 2.54, 43.96], [1.03, 0.75, 43.68], [3.79, 0.39, 42.86], [2.14, 10.25, 42.44], [1.82, 3.31, 42.42], [1.85, 0.75, 40.81], [1.52, 2.54, 40.78], [5.32, 2.95, 40.39], [2.63, 3.31, 39.55], [2.46, 10.24, 39.27], [4.23, 2.54, 39.08], [4.05, 0.75, 38.79], [1.34, 0.39, 37.97], [5.16, 10.25, 37.56], [4.88, 3.32, 37.57], [4.91, 0.77, 35.93], [4.59, 2.57, 35.93], [2.98, 3.15, 35.54], [0.24, 3.35, 34.73], [0.22, 10.22, 34.48], [1.82, 2.54, 34.35], [1.84, 0.76, 34.24], [4.64, 0.35, 33.13], [2.93, 0.15, 32.87], [2.3, 3.1, 32.71]], "largest_force_eV_per_A": 0.018}, "run_times": ["structure search with the learned potential PET-MAD and D3 (192 atoms): 424 s on 16 vCPUs (AMD EPYC).", "r²SCAN+rVV10 potentials and edges of a bulk crystal in our DFT code, 2 runs (10 to 16 atoms): 5 to 6 s each on 16 vCPUs (AMD EPYC).", "HSE06 band edges of a bulk crystal in our DFT code, 2 runs (10 to 16 atoms): 13 to 33 s each on 16 vCPUs (AMD EPYC).", "r²SCAN+rVV10 relaxation of a slab in our DFT code, 3 runs (80 to 192 atoms): 51 to 418 s each on 16 vCPUs (AMD EPYC).", "r²SCAN+rVV10 single point of a slab in our DFT code, 3 runs (80 to 192 atoms): 26 to 156 s each on 16 vCPUs (AMD EPYC)."]}